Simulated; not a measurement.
{"series": "Adsorption of compounds of S on α-cristobalite SiO₂(101) with 2.4 OSiMe₃ and 2.4 OH per nm²", "what_changes": "the ligands", "about": "These values are gathered from the members' own records, and the series may have further members that aren't given here. A pair of members is compared in the methods that have both. The methods disagree on it if two put it in opposite orders, each by more than any stated margin, and it's otherwise too close to tell if one is within that margin. Signs are counted likewise. A percentage is null where the mean size is within the margin. Agreement between methods doesn't show that they're right.", "quantities": [{"quantity": "adsorption energy, in eV", "methods_and_checks": ["Plane-wave PAW DFT, with one adsorbate in a periodic slab's cell. A learned potential proposed the poses, r²SCAN+rVV10 relaxed the best, and the other functionals took its lowest structure, which they relaxed again on metals and left as it was elsewhere, so another form may be lower in them. Each value is for the lowest structure found in which the adsorbate stays whole, counted from the clean slab and the free adsorbate, and is negative for binding. A member that reacted in every start, or in effect in its lowest structure, is missing. Reactions weren't searched for and no barrier was calculated, so a member with no remark on a lower product may be only metastable too. Members can also differ in their cell, as each one's coverage shows, and unlike surfaces in their slab's thickness and in how fully they're ended."], "members": [{"member": "SOCl2", "note": "0.6 per nm²; hydrogen-bonded, reaching below the outermost atoms; the search also met a lower product of a reaction, at -0.80 eV in r²SCAN+rVV10; its class is unchecked against measurements; its own record has a doubt", "r²SCAN+rVV10": -0.51, "rev-vdW-DF2": -0.44, "RPBE-D3": -0.38, "HSE06-D3": -0.56, "ωB97M-V": -0.59}, {"member": "SF4", "note": "0.6 per nm²; hydrogen-bonded, reaching below the outermost atoms; the search also met a lower product of a reaction, at -2.50 eV in r²SCAN+rVV10; its class is unchecked against measurements; its own record has a doubt", "r²SCAN+rVV10": -0.51, "rev-vdW-DF2": -0.39, "RPBE-D3": -0.23, "HSE06-D3": -0.38, "ωB97M-V": -0.5}, {"member": "SF6", "note": "0.6 per nm²; no bond to the surface; its class is unchecked against measurements", "r²SCAN+rVV10": -0.25, "rev-vdW-DF2": -0.19, "RPBE-D3": -0.19, "HSE06-D3": -0.2, "ωB97M-V": -0.25}], "agreement": {"margin": 0.05, "all methods": {"on_each_member's_sign": {"agree": 3, "disagree": 0}, "on_each_pair's_order": {"agree": 1, "disagree": 0, "too_close_to_tell": 2}}, "rev-vdW-DF2 against r²SCAN+rVV10": {"on_each_member's_sign": {"agree": 3, "disagree": 0}, "on_each_pair's_order": {"agree": 2, "disagree": 0, "too_close_to_tell": 1}, "mean_difference": 0.0833, "mean_absolute_difference_as_percent_of_the_mean_size": 19.7, "mean_absolute_difference_in_changes_between_members_as_percent_of_their_mean_size": 23.1}, "RPBE-D3 against r²SCAN+rVV10": {"on_each_member's_sign": {"agree": 3, "disagree": 0}, "on_each_pair's_order": {"agree": 1, "disagree": 0, "too_close_to_tell": 2}, "mean_difference": 0.157, "mean_absolute_difference_as_percent_of_the_mean_size": 37.0, "mean_absolute_difference_in_changes_between_members_as_percent_of_their_mean_size": 84.6}, "HSE06-D3 against r²SCAN+rVV10": {"on_each_member's_sign": {"agree": 3, "disagree": 0}, "on_each_pair's_order": {"agree": 2, "disagree": 0, "too_close_to_tell": 1}, "mean_difference": 0.0433, "mean_absolute_difference_as_percent_of_the_mean_size": 18.1, "mean_absolute_difference_in_changes_between_members_as_percent_of_their_mean_size": 69.2}, "ωB97M-V against r²SCAN+rVV10": {"on_each_member's_sign": {"agree": 3, "disagree": 0}, "on_each_pair's_order": {"agree": 2, "disagree": 0, "too_close_to_tell": 1}, "mean_difference": -0.0233, "mean_absolute_difference_as_percent_of_the_mean_size": 7.1, "mean_absolute_difference_in_changes_between_members_as_percent_of_their_mean_size": 34.6}}}]}